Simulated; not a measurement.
{"property": "how strain changes a point defect's energies", "host": "wurtzite GaN", "formula": "GaN", "defect": "Sn on a site of Ga paired with an interstitial N", "symbol": "Sn_Ga–N_i", "method": "Plane-wave PAW DFT, in a supercell of 300 sites with one k-point at Γ, Gaussian smearing of 0.01 eV and no symmetry, at 0 K and without vibrations, dispersion or spin–orbit coupling. Each charge starts from its own lowest site, structure and spin, which a search of many sites, rebonded shapes and random moves had found in r²SCAN and HSE06, without strain and with an older build. At the charges 0, +1 and +2 the start is instead a lower state that another HSE06 run had found. HSE06 relaxed the atoms to 0.005 eV/Å without strain, and to 0.01 at each strain of the series. DD-r²SCAN and r²SCAN each moved the atoms again, without strain. Each method has its own lattice and elastic constants, and its cutoff's middle is 510 eV in HSE06, 570 eV in DD-r²SCAN and 570 eV in r²SCAN. DD-r²SCAN is a dielectric-dependent global hybrid on r²SCAN, whose 18.4% of exact exchange is the inverse of r²SCAN's optical permittivity. G₀W₀ gives only the slope of the host's gap, on r²SCAN's orbitals and lattice and among 6×6×2 k-points, and warned that its gap or screening isn't converged. Each relaxed cell was searched for lower electronic states, with an open shell's net spin held. A strained one starts from the unstrained structure and magnetic order, so another form may come lower under strain. Dipoles come from the stress less the perfect supercell's, averaged over the defect's own symmetry. Charged formation energies have Kumagai and Oba's correction, with r²SCAN's static permittivity and its slope in the strain. Their dipoles take the band edge's own slope, in place of the program's estimated offset.", "known_error": "Against measurements, and as a share of their mean size, HSE06 missed the volumes of 12 dopants in Si, Ge, GaAs and diamond by 20% on average, the pressure shifts of 16 levels in Si, Ge, GaAs and InP by 19%, and the traceless dipoles of 6 defects in Si and diamond by 26%, with every clear sign right. Most of those levels' shifts are largely the band's own. No other host was checked, and so no oxide or nitride.", "definitions": "Strain and stress are positive in tension. The conventional cell's a lies along x and its b in the plane of x and y, and tensors are listed as xx, yy, zz, yz, xz and xy. The elastic dipole is minus the formation energy's slope in the strain, with the atoms' chemical potentials fixed. The relaxation volume is that energy's slope in the pressure, where 1 Å³ is 6.24 meV/GPa. It's the crystal's change of volume at a fixed number of sites. An atom's listed neighbours are only its nearest, and may leave out bonds that are over about a tenth longer. A charged defect's values depend on where its electrons go, and have the Fermi level tied to the valence band's top unless they name the conduction band. Where a strain splits either edge, dipoles and slopes take its mean, while the series takes the highest valence state and the lowest conduction one. Under biaxial strain the crystal is a film on the named plane with a free face, and under uniaxial stress a bar along the named direction with free sides, both by linear elasticity. Slopes are for the printed orientation under each equivalent plane or direction. The series takes at each sign the one that lowers the energy most, as if the defect could turn. Each charge is oriented and turned by itself, so the difference of two charges' printed slopes needn't be a level's. The values hold only for the printed form and its copies under the host's symmetry. Any form on an unlike site or along an unlike bond (basal instead of along c, or the reverse) wasn't strained, though it can lie close in energy and have slopes of the other sign.", "notes": ["At the charge +2: In the search this pair lay above its separated parts at every Fermi level, so it isn't bound, and would last only while they can't move."], "host_crystal": {"space_group": "P6_3mc", "a_b_c_Å": {"HSE06": [3.185, 3.185, 5.178], "DD-r²SCAN": [3.171, 3.171, 5.157], "r²SCAN": [3.184, 3.184, 5.184]}, "volume_per_atom_Å3": {"HSE06": 11.37, "DD-r²SCAN": 11.23, "r²SCAN": 11.38}, "bulk_modulus_GPa": {"HSE06": 199, "DD-r²SCAN": 209, "r²SCAN": 196}, "elastic_constants_in_HSE06_GPa": {"C11": 368, "C12": 134, "C13": 96, "C33": 402, "C44": 101, "C66": 117}, "band_gap_eV": {"HSE06": 3.22, "DD-r²SCAN": 3.81, "r²SCAN": 2.37}, "gap_under_pressure_meV_per_GPa": {"HSE06": 38.6, "DD-r²SCAN": 37.6, "r²SCAN": 35.7, "G₀W₀": 46.2}, "dipole_to_add_per_unit_charge_for_the_conduction_band_in_HSE06_eV": [5.9, 5.9, 11.2, 0.0, 0.0, 0.0]}, "states": [{"charge": 2, "net_spin_μB": 2, "structure_in_HSE06": {"point_group_within_0.04_Å": "m", "in_words": "One Sn has 4 N at 2.04 to 2.05 Å, and lies on a site of Ga, which in the perfect crystal has 4 neighbours at a mean 1.95 Å. One N has 1 N at 1.25 Å and 2 Ga at 1.97 to 1.99 Å, and lies 0.60 Å from a site of N, which in the perfect crystal has 4 neighbours at a mean 1.95 Å. One N has 1 N at 1.25 Å and 2 Ga at 1.98 Å, and lies 0.66 Å from a site of N, which in the perfect crystal has 4 neighbours at a mean 1.95 Å. The host's other largest moves are Ga by 0.36 Å, Ga by 0.35 Å, Ga by 0.35 Å and Ga by 0.34 Å. The largest moments, in μB, are 0.75 on N and 0.68 on N.", "nearest_atoms_Å": ["Sn 0.01 0.01 2.08", "N -0.43 -0.25 -1.43", "N 0.42 0.24 -0.65", "Ga -1.91 -1.10 -0.47", "Ga 1.90 -1.04 -0.36", "Ga 0.05 2.16 -0.36", "Ga -0.07 -0.04 -3.37", "N 1.72 -0.99 1.56", "N 0.00 1.98 1.56", "N 0.00 0.00 4.14", "N -1.67 -0.97 1.45"]}, "Bader_charges_and_volumes_in_HSE06": "Sn +2.10 e and 12.7 Å³; N -0.65 e and 10.8 Å³; N -0.72 e and 10.6 Å³; the perfect host's Ga +1.69 e and 9.1 Å³; the perfect host's N -1.69 e and 13.7 Å³", "elastic_dipole_eV": {"HSE06": [28.9, 25.6, 19.5, 1.6, 2.7, 2.9], "DD-r²SCAN": [30.0, 26.6, 20.3, 1.6, 2.8, 3.0], "r²SCAN": [29.7, 26.3, 19.5, 1.6, 2.7, 2.9]}, "relaxation_volume_Å3": {"HSE06": 19.9, "DD-r²SCAN": 19.7, "r²SCAN": 20.6}, "relaxation_volume_with_the_Fermi_level_at_the_conduction_band_Å3": {"HSE06": 32.2, "DD-r²SCAN": 31.7, "r²SCAN": 32.0}, "slopes_of_the_formation_energy": {"meV_per_%_of_biaxial_strain": {"(0 0 1)": {"HSE06": -452, "DD-r²SCAN": -468, "r²SCAN": -468}}, "meV_per_%_of_strain_under_uniaxial_stress": {"[1 0 0], [1 1 0]": {"HSE06": -176, "DD-r²SCAN": -180, "r²SCAN": -180}, "[0 1 0]": {"HSE06": -110, "DD-r²SCAN": -112, "r²SCAN": -114}}}}, {"charge": 1, "net_spin_μB": 1, "structure_in_HSE06": {"point_group_within_0.04_Å": "m", "in_words": "One Sn has 4 N at 2.06 to 2.14 Å and 1 N at 2.32 Å, and lies 0.23 Å from a site of Ga, which in the perfect crystal has 4 neighbours at a mean 1.95 Å. One N has 1 N at 1.34 Å and 2 Ga at 1.89 to 1.93 Å, and lies 0.58 Å from a site of N, which in the perfect crystal has 4 neighbours at a mean 1.95 Å. One N has 1 N at 1.34 Å and 2 Ga at 1.93 Å, and lies 0.82 Å from a site of N, which in the perfect crystal has 4 neighbours at a mean 1.95 Å. The host's other largest moves are Ga by 0.36 Å, Ga by 0.31 Å and Ga by 0.31 Å. The largest moments, in μB, are 0.55 on N and 0.20 on N.", "nearest_atoms_Å": ["Sn 0.04 0.02 1.85", "N -0.42 -0.24 -1.41", "N 0.38 0.22 -0.44", "Ga -1.88 -1.09 -0.55", "Ga -0.03 -0.02 -3.28", "Ga 1.90 -0.97 -0.42", "Ga 0.11 2.13 -0.42", "N 1.80 -1.00 1.52", "N 0.04 2.06 1.52", "N -1.70 -0.98 1.39", "N 0.03 0.01 3.99"]}, "Bader_charges_and_volumes_in_HSE06": "Sn +2.13 e and 12.4 Å³; N -0.80 e and 10.9 Å³; N -1.04 e and 10.7 Å³", "elastic_dipole_eV": {"HSE06": [28.5, 23.6, 14.1, 1.4, 2.5, 4.2], "DD-r²SCAN": [29.5, 24.5, 14.9, 1.5, 2.6, 4.3], "r²SCAN": [29.0, 24.1, 14.4, 1.4, 2.4, 4.2]}, "relaxation_volume_Å3": {"HSE06": 17.7, "DD-r²SCAN": 17.6, "r²SCAN": 18.4}, "relaxation_volume_with_the_Fermi_level_at_the_conduction_band_Å3": {"HSE06": 23.9, "DD-r²SCAN": 23.6, "r²SCAN": 24.1}, "slopes_of_the_formation_energy": {"meV_per_%_of_biaxial_strain": {"(0 0 1)": {"HSE06": -453, "DD-r²SCAN": -468, "r²SCAN": -464}}, "meV_per_%_of_strain_under_uniaxial_stress": {"[1 0 0], [1 1 0]": {"HSE06": -186, "DD-r²SCAN": -191, "r²SCAN": -189}, "[0 1 0]": {"HSE06": -89, "DD-r²SCAN": -91, "r²SCAN": -92}}}}, {"charge": 0, "net_spin_μB": 0, "structure_in_HSE06": {"point_group_within_0.1_Å": "m", "in_words": "One Sn has 5 N at 2.07 to 2.24 Å, and lies 0.29 Å from a site of Ga, which in the perfect crystal has 4 neighbours at a mean 1.95 Å. One N has 1 N at 1.44 Å and 2 Ga at 1.82 to 1.83 Å, and lies 0.61 Å from a site of N, which in the perfect crystal has 4 neighbours at a mean 1.95 Å. One N has 1 N at 1.44 Å and 2 Ga at 1.87 Å, and lies 0.87 Å from a site of N, which in the perfect crystal has 4 neighbours at a mean 1.95 Å. The host's other largest moves are Ga by 0.32 Å.", "nearest_atoms_Å": ["Sn 0.04 0.03 1.81", "N -0.45 -0.26 -1.42", "N 0.41 0.24 -0.39", "Ga -1.85 -1.07 -0.57", "Ga -0.06 -0.03 -3.20", "Ga 1.85 -0.96 -0.41", "Ga 0.10 2.08 -0.41", "N 1.81 -1.02 1.56", "N 0.02 2.08 1.56", "N -1.71 -0.99 1.40", "N 0.01 0.01 3.99"]}, "Bader_charges_and_volumes_in_HSE06": "Sn +2.13 e and 12.3 Å³; N -1.16 e and 11.7 Å³; N -1.18 e and 10.6 Å³", "elastic_dipole_eV": {"HSE06": [27.6, 21.8, 15.4, 1.3, 2.3, 5.0], "DD-r²SCAN": [28.6, 22.7, 16.2, 1.3, 2.3, 5.1], "r²SCAN": [27.9, 22.1, 15.7, 1.3, 2.2, 5.0]}, "relaxation_volume_Å3": {"HSE06": 17.4, "DD-r²SCAN": 17.2, "r²SCAN": 17.9}, "slopes_of_the_formation_energy": {"meV_per_%_of_biaxial_strain": {"(0 0 1)": {"HSE06": -420, "DD-r²SCAN": -434, "r²SCAN": -426}}, "meV_per_%_of_strain_under_uniaxial_stress": {"[1 0 0], [1 1 0]": {"HSE06": -181, "DD-r²SCAN": -185, "r²SCAN": -182}, "[0 1 0]": {"HSE06": -66, "DD-r²SCAN": -69, "r²SCAN": -68}}}}], "levels": [{"transition": "(+2/+1)", "above_the_valence_band_eV": {"HSE06": 1.04, "DD-r²SCAN": 1.27, "r²SCAN": 0.52}, "growth_of_its_distance_from_the_valence_band_meV_per_GPa": {"HSE06": -13, "DD-r²SCAN": -13, "r²SCAN": -14}, "growth_of_its_distance_from_the_conduction_band_meV_per_GPa": {"HSE06": 52, "DD-r²SCAN": 50, "r²SCAN": 49}}, {"transition": "(+1/0)", "above_the_valence_band_eV": {"HSE06": 2.03, "DD-r²SCAN": 2.29, "r²SCAN": 1.49}, "growth_of_its_distance_from_the_valence_band_meV_per_GPa": {"HSE06": -2, "DD-r²SCAN": -2, "r²SCAN": -3}, "growth_of_its_distance_from_the_conduction_band_meV_per_GPa": {"HSE06": 41, "DD-r²SCAN": 40, "r²SCAN": 39}}], "agreement_of_the_methods": "Each of the defect's volumes and slopes has 3 methods. Of the 17 that aren't close to zero, they agree on every sign, and their range is a median 3% of the largest size. They agree on the order of the charges' volumes.", "series_in_HSE06": {"hydrostatic_pressure": {"volume_change_%": [-1.5, 0.0, 1.5], "pressure_GPa": [3.09, 0.0, -2.88], "band_gap_eV": [3.341, 3.225, 3.11], "charge_+2": {"change_in_formation_energy_meV": [375, 0, -361], "the_same_at_the_conduction_band_meV": [607, 0, -591], "mean_distance_from_Sn_to_its_4_nearest_N_Å": [2.039, 2.048, 2.057], "mean_distance_from_N_to_its_1_nearest_N_Å": [1.253, 1.255, 1.256]}, "charge_+1": {"change_in_formation_energy_meV": [336, 0, -323], "the_same_at_the_conduction_band_meV": [452, 0, -438], "mean_distance_from_Sn_to_its_4_nearest_N_Å": [2.073, 2.083, 2.092], "mean_distance_from_N_to_its_1_nearest_N_Å": [1.339, 1.341, 1.343]}, "charge_0": {"change_in_formation_energy_meV": [330, 0, -317], "mean_distance_from_Sn_to_its_5_nearest_N_Å": [2.116, 2.126, 2.136], "mean_distance_from_N_to_its_1_nearest_N_Å": [1.432, 1.436, 1.439]}, "(+2/+1)_above_the_valence_band_eV": [0.998, 1.036, 1.074], "(+1/0)_above_the_valence_band_eV": [2.024, 2.03, 2.036]}, "biaxial_strain_on_(0 0 1)": {"strain_%": [-2.0, -1.0, 0.0, 1.0, 2.0], "stress_GPa": [-9.77, -4.71, 0.0, 4.37, 8.4], "volume_change_per_unit_strain": 1.52, "band_gap_eV": [3.321, 3.282, 3.225, 3.094, 2.944], "rise_of_the_valence_top_beyond_its_mean_slope_meV": [15, 4, 0, 62, 137], "charge_+2": {"change_in_formation_energy_meV": [934, 460, 0, -324, -617], "the_same_at_the_conduction_band_meV": [1127, 574, 0, -586, -1179], "mean_distance_from_Sn_to_its_4_nearest_N_Å": [2.028, 2.038, 2.048, 2.058, 2.068], "mean_distance_from_N_to_its_1_nearest_N_Å": [1.254, 1.254, 1.255, 1.255, 1.256]}, "charge_+1": {"change_in_formation_energy_meV": [934, 460, 0, -385, -747], "the_same_at_the_conduction_band_meV": [1030, 517, 0, -516, -1028], "mean_distance_from_Sn_to_its_4_nearest_N_Å": [2.059, 2.071, 2.083, 2.094, 2.106], "mean_distance_from_N_to_its_1_nearest_N_Å": [1.342, 1.341, 1.341, 1.341, 1.34]}, "charge_0": {"change_in_formation_energy_meV": [855, 424, 0, -415, -819], "mean_distance_from_Sn_to_its_5_nearest_N_Å": [2.111, 2.118, 2.126, 2.134, 2.142], "mean_distance_from_N_to_its_1_nearest_N_Å": [1.437, 1.436, 1.436, 1.436, 1.436]}, "(+2/+1)_above_the_valence_band_eV": [1.036, 1.037, 1.036, 0.975, 0.906], "(+1/0)_above_the_valence_band_eV": [1.951, 1.994, 2.03, 2.001, 1.958]}, "uniaxial_stress_along_[1 0 0]_unless_another_is_named": {"strain_%": [-1.0, 0.0, 1.0], "stress_GPa": [-3.15, 0.0, 3.02], "volume_change_per_unit_strain": 0.52, "band_gap_eV": [3.206, 3.225, 3.166], "rise_of_the_valence_top_beyond_its_mean_slope_meV": [39, 0, 36], "charge_+2": {"direction": ["[0 1 0]", null, "[1 0 0]"], "change_in_formation_energy_meV": [185, 0, -105], "the_same_at_the_conduction_band_meV": [147, 0, -223], "mean_distance_from_Sn_to_its_4_nearest_N_Å": [2.045, 2.048, 2.052], "mean_distance_from_N_to_its_1_nearest_N_Å": [1.254, 1.255, 1.254]}, "charge_+1": {"direction": ["[0 1 0]", null, "[1 0 0]"], "change_in_formation_energy_meV": [126, 0, -154], "the_same_at_the_conduction_band_meV": [107, 0, -213], "mean_distance_from_Sn_to_its_4_nearest_N_Å": [2.079, 2.083, 2.087], "mean_distance_from_N_to_its_1_nearest_N_Å": [1.34, 1.341, 1.34]}, "charge_0": {"direction": ["[0 1 0]", null, "[1 0 0]"], "change_in_formation_energy_meV": [65, 0, -183], "mean_distance_from_Sn_to_its_5_nearest_N_Å": [2.124, 2.126, 2.129], "mean_distance_from_N_to_its_1_nearest_N_Å": [1.434, 1.436, 1.435]}, "(+2/+1)_above_the_valence_band_eV": [0.977, 1.036, 0.987], "(+1/0)_above_the_valence_band_eV": [1.969, 2.03, 2.002]}}, "run_times": ["HSE06 relaxation and search for lower states of the perfect supercell, in the DFT code (300 atoms): 44 s on one H100.", "HSE06 relaxation and search for lower states, in the DFT code, 3 runs (301 atoms): 46 to 52 s each on one H100.", "HSE06 relaxations and searches for lower states under strain of the perfect supercell, in the DFT code, 4 runs (300 atoms): 83 to 145 s each on one H200.", "HSE06 relaxations and searches for lower states under strain, in the DFT code, 3 runs (301 atoms): 301 to 331 s each on one H100.", "DD-r²SCAN relaxation and search for lower states of the perfect supercell, in the DFT code (300 atoms): 58 s on one H200.", "DD-r²SCAN relaxation and search for lower states, in the DFT code, 3 runs (301 atoms): 63 to 70 s each on one H100.", "r²SCAN relaxation and search for lower states of the perfect supercell, in the DFT code (300 atoms): 103 s on 32 vCPUs (AMD EPYC).", "r²SCAN relaxation and search for lower states, in the DFT code, 3 runs (301 atoms): 189 to 338 s each on 32 vCPUs (AMD EPYC 9755)."]}